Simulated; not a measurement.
{"property": "nucleation of a metal on a surface: a small cluster, flat against heaped", "metal": "Fe", "atoms": 6, "substrate": "monolayer MoTe₂", "series": ["Fe clusters on monolayer MoTe₂, by the number of atoms", "Clusters of 6 atoms on monolayer MoTe₂, by the metal", "Clusters of 6 Fe atoms, by the substrate"], "slab": "It's one free-standing layer. Its cell has 48 atoms.", "method": "Plane-wave PAW DFT in our DFT code, with a dipole correction, a 2×2 k-mesh and 0.03 eV of Gaussian smearing, from which the energies are extrapolated to none. r²SCAN+rVV10 (cutoff 510 eV) chose the structures. PBEsol (420 eV) and rev-vdW-DF2 (420 eV) relaxed those again wherever they give a value, with no wider search. Each of these has its own lattice constant. HSE06+D3(BJ) (420 eV) gives single points on r²SCAN+rVV10's structures. In our DFT code each final energy had a search for lower electronic states with collinear spins, which doesn't try every magnetic order. There is no spin–orbit, zero-point or thermal term, and no vibrations were calculated. The free atom is in each method's lowest state, which needn't be the real atom's.", "search": "The learned potentials PET-MAD-S v1.6.0 and PET-OMat-S v1.0.0 (with D3) and a third one relaxed 658 random, grown and altered starts, some of them as deep as the lone adatom, and any that split or came within 4.3 Å of its periodic image was dropped. r²SCAN+rVV10 at 450 eV on a 1×1 k-mesh shifted off Γ began to relax 28 of their low structures, and went on with 10, of which 3 had the full settings. A potential also chose some of the relaxations' steps, but every structure here ends on DFT's own forces (at most 0.06 eV/Å, or 0.08 in the other relaxed methods).", "definitions": "A cluster is heaped if an atom sits on top of others, or stands over 1.2 Å above one and clearly further from the slab, so an upright one counts. Any other is called flat, and can be tilted, puckered or even three-dimensional. Either may be a saddle. One under which a bond of the slab has parted counts apart, as reacted. Reactions, alloying and defects weren't searched for. But for their difference, the energies are of the lower of flat and heaped, and a positive binding is a gain.", "known_errors": "This method missed our own marks against measurements. In r²SCAN+rVV10, dimers' binding on metals had a median error of 47% (0.09 eV; always guessing the measured median gives 34%), too strong in 6 of 14, with the right sign in 10 of 11 changes over 0.1 eV. Lone atoms' binding, nearly all on metals, had a median error of 26% (0.53 eV; always guessing the measured median gives 15%), too strong in 21 of 26, with the right sign in 48 of 62 changes over 0.1 eV. Whether the flat cluster of six is the lower gave the observed wetting in 50 of 59 pairs, and wrongly said 'wets' in 9 and 'does not wet' in 0, while guessing that metals alone are wetted gets 50. No nitride, silica or passivated face was among these. A search of twice the effort from another seed, on 25 random pairs of this sort, ended over 0.1 eV lower for 8 of 129 structures and as much higher for 1 (by at most 1.2 eV, or 11% of that one's binding against free atoms). It found 6 forms that the first hadn't, and missed 3. With a denser mesh (and a metal one layer thicker) or a wider sheet, the binding per atom of 12 clusters of four against free atoms moved by at most 0.09 eV (2%). Heaped less flat moved by at most 0.11 eV (10% of its mean size), but for one case whose new search missed the lowest heap, by 2.0 eV.", "doubts": ["Some of these results are doubtful; see the notes after them."], "note": "Its flat form's atoms differ in height by 1.4 Å, so that form isn't a level layer.", "energies_eV": {"heaped less flat, for the whole cluster (positive if flat is lower)": {"r²SCAN+rVV10": -0.66, "PBEsol": -0.71, "rev-vdW-DF2": -0.85, "HSE06+D3(BJ)": 0.09}, "binding per atom, against lone adatoms": {"r²SCAN+rVV10": -0.61, "PBEsol": -0.7, "rev-vdW-DF2": -0.62, "HSE06+D3(BJ)": -0.62}, "binding of the last atom, against a lone adatom": {"r²SCAN+rVV10": 0.13, "PBEsol": 0.02, "rev-vdW-DF2": 0.14}, "energy per atom over the bulk metal": {"r²SCAN+rVV10": 2.03, "PBEsol": 2.04, "rev-vdW-DF2": 1.94}, "binding per atom, against free atoms": {"r²SCAN+rVV10": 2.85, "PBEsol": 3.62, "rev-vdW-DF2": 3.09, "HSE06+D3(BJ)": 2.02}, "binding against two clusters, of 4 and 2 atoms": {"r²SCAN+rVV10": 2.23, "PBEsol": 1.91, "rev-vdW-DF2": 1.83, "HSE06+D3(BJ)": 1.46}, "binding against two clusters, of 3 and 3 atoms": {"r²SCAN+rVV10": 1.53, "PBEsol": 0.55, "rev-vdW-DF2": 0.86}}, "agreement_on_the_sign": {"heaped less flat, for the whole cluster (positive if flat is lower)": "the methods disagree", "binding per atom, against lone adatoms": "all 4 methods agree"}, "reacted_over_the_lowest_intact_in_r²SCAN+rVV10_eV": -5.74, "structures_in_r²SCAN+rVV10": {"surface_cell_ang": [[14.16, 0.0], [7.08, 12.26]], "flat": {"shape": "three-dimensional", "raised_atoms": 0, "distances_between_neighbours_ang": [2.32, 2.35, 2.35, 2.35, 2.35, 2.37, 2.38, 2.38, 2.39], "each_atom's_nearest_in_the_slab_ang": ["Te 2.78", "Te 2.79", "Te 2.73", "Te 2.53, Te 2.55, Te 2.60", "Te 2.53, Te 2.56, Te 2.62", "Te 2.53, Te 2.64, Te 2.65"], "heights_over_the_clean_slab's_highest_atom_but_H_ang": [2.82, 2.84, 2.76, 1.47, 1.5, 1.59], "largest_move_of_a_slab_atom_but_H_ang": 0.21, "bader_charge_e": 0.98, "atoms'_Hirshfeld_moments_muB": [3.3, 3.3, 3.3, 2.9, 2.9, 3.0], "moment_of_the_cell_muB": 18.0, "highest_filled_and_lowest_empty_level_on_the_mesh_from_the_vacuum_eV": [-4.01, -3.74], "binding_within_the_cluster_lifted_off_and_frozen_eV": 11.93, "binding_of_that_frozen_cluster_to_the_slab_eV": 4.52, "distance_to_its_periodic_image_ang": 10.2, "atoms_from_its_middle_ang": ["Fe 1.16 -0.69 0.66", "Fe -0.01 1.32 0.68", "Fe -1.23 -0.71 0.59", "Fe 0.02 -2.23 -0.69", "Fe -1.94 1.14 -0.67", "Fe 2.01 1.16 -0.57"], "nearest_slab_atoms_ang": ["Te 3.66 2.11 -2.23", "Te -0.02 -4.26 -2.20", "Te -3.70 2.11 -2.21", "Te 1.87 -1.07 -2.00", "Te 0.01 2.14 -1.99", "Te -1.92 -1.10 -2.02", "Mo 0.00 -2.07 -3.84", "Mo -1.79 1.03 -3.85", "Mo 1.77 1.02 -3.88"]}, "heaped": {"shape": "three-dimensional", "raised_atoms": 2, "distances_between_neighbours_ang": [2.3, 2.3, 2.34, 2.34, 2.36, 2.36, 2.36, 2.36, 2.43, 2.44, 2.46, 2.82, 3.18], "each_atom's_nearest_in_the_slab_ang": ["Te 4.34", "Te 2.65", "Te 2.52, Te 2.59, Te 2.64", "Te 4.33", "Te 3.05, Te 3.06", "Te 2.53, Te 2.59, Te 2.66"], "heights_over_the_clean_slab's_highest_atom_but_H_ang": [3.89, 2.53, 1.46, 3.87, 2.44, 1.48], "largest_move_of_a_slab_atom_but_H_ang": 0.21, "bader_charge_e": 0.68, "atoms'_Hirshfeld_moments_muB": [3.3, 3.0, 2.6, 3.3, 3.1, 2.6], "moment_of_the_cell_muB": 18.0, "highest_filled_and_lowest_empty_level_on_the_mesh_from_the_vacuum_eV": [-3.88, -3.6], "binding_within_the_cluster_lifted_off_and_frozen_eV": 14.22, "binding_of_that_frozen_cluster_to_the_slab_eV": 2.89, "distance_to_its_periodic_image_ang": 11.0, "atoms_from_its_middle_ang": ["Fe -0.61 -1.05 1.28", "Fe 1.21 -0.70 -0.08", "Fe 0.80 1.36 -1.15", "Fe 0.62 1.08 1.26", "Fe -1.23 0.70 -0.17", "Fe -0.79 -1.39 -1.13"], "nearest_slab_atoms_ang": ["Te 1.02 -0.61 -2.72", "Te -0.99 2.61 -2.54", "Te -2.76 -0.47 -2.55", "Te 2.69 2.58 -2.54", "Te -0.91 -3.64 -2.54", "Mo 0.85 1.59 -4.34", "Mo -0.96 -1.56 -4.34"]}, "reacted": {"shape": "three-dimensional", "distances_between_neighbours_ang": [2.38, 2.43, 2.49, 2.5, 2.56, 3.1], "each_atom's_nearest_in_the_slab_ang": ["Mo 2.51, Mo 2.53, Te 2.60, Te 2.66, Te 2.81, Te 2.88", "Te 2.57, Te 2.65, Te 2.68, Mo 2.77, Mo 2.79", "Mo 2.44, Mo 2.50, Te 2.58, Te 2.59, Te 2.69", "Mo 2.41, Te 2.58, Te 2.60, Mo 2.61, Mo 2.63, Te 2.71", "Te 2.57, Mo 2.62, Te 2.63, Mo 2.64, Te 2.72, Te 2.74", "Mo 2.47, Te 2.52, Mo 2.54, Te 2.56, Te 2.61"], "heights_over_the_clean_slab's_highest_atom_but_H_ang": [-3.06, -3.76, -2.96, -1.54, -1.7, -3.75], "slab_bonds_parted": {"Mo–Te": 7}, "largest_move_of_a_slab_atom_but_H_ang": 1.93, "bader_charge_e": 1.6, "atoms'_Hirshfeld_moments_muB": [2.6, 2.8, 2.4, 2.2, 2.8, 2.8], "moment_of_the_cell_muB": 16.0, "highest_filled_and_lowest_empty_level_on_the_mesh_from_the_vacuum_eV": [-4.54, -4.25], "distance_to_its_periodic_image_ang": 8.4, "atoms_from_its_middle_ang": ["Fe -2.37 -0.39 -0.27", "Fe -0.03 0.12 -0.96", "Fe -1.37 -2.55 -0.16", "Fe 0.95 0.08 1.25", "Fe 3.50 0.20 1.10", "Fe -0.68 2.54 -0.95"], "nearest_slab_atoms_ang": ["Mo 1.58 2.10 0.11", "Mo 0.69 -2.52 1.13", "Mo -1.32 1.40 1.14", "Mo -3.53 -2.21 1.06", "Te 1.09 1.86 -2.61", "Te -3.20 2.04 -0.93", "Te -1.43 -1.41 -2.48", "Te 4.07 2.04 2.80", "Te 0.59 2.02 2.92", "Te -3.19 -4.28 -0.77", "Te 2.25 -1.28 3.05", "Te -1.28 5.06 -0.63", "Mo 5.97 1.06 1.12", "Te 2.26 -1.25 -0.71", "Mo 3.96 -2.40 1.19", "Te 0.55 -4.31 -0.87", "Te 4.19 2.04 -0.78", "Te -5.02 -1.11 -0.85", "Te -1.36 -1.12 2.33", "Mo -1.21 -5.22 1.02", "Mo 0.60 4.14 1.20", "Te 5.68 -1.11 -0.56", "Mo -4.78 0.88 1.07", "Te 5.71 -1.07 2.89"]}}, "states_in_HSE06+D3(BJ)": {"flat": {"moment_of_the_cell_muB": 18.0, "highest_filled_and_lowest_empty_level_on_the_mesh_from_the_vacuum_eV": [-4.02, -3.44]}, "heaped": {"moment_of_the_cell_muB": 18.0, "highest_filled_and_lowest_empty_level_on_the_mesh_from_the_vacuum_eV": [-3.87, -3.32]}, "clean slab": {"band_edges_from_the_vacuum_on_a_3x3_mesh_through_Gamma_eV": [-5.21, -3.7]}, "D3's_part_of_heaped_less_flat_which_can_jump_with_coordination_eV": 0.7}, "lone_adatom": {"binding_against_the_free_atom_eV": {"r²SCAN+rVV10": 3.46, "PBEsol": 4.31, "rev-vdW-DF2": 3.71, "HSE06+D3(BJ)": 2.64}, "in_r²SCAN+rVV10": {"each_atom's_nearest_in_the_slab_ang": ["Mo 2.38, Mo 2.38, Mo 2.38, Te 2.69, Te 2.69, Te 2.69"], "heights_over_the_clean_slab's_highest_atom_but_H_ang": [-1.79], "largest_move_of_a_slab_atom_but_H_ang": 0.34, "bader_charge_e": 0.18, "atoms'_Hirshfeld_moments_muB": [2.0], "moment_of_the_cell_muB": 2.0, "highest_filled_and_lowest_empty_level_on_the_mesh_from_the_vacuum_eV": [-4.36, -3.99]}}, "free_atom's_unpaired_electrons": {"r²SCAN+rVV10": 4.0, "PBEsol": 4.0, "rev-vdW-DF2": 4.0, "HSE06+D3(BJ)": 4.0, "r²SCAN+rVV10 in VASP": 4.0}, "bulk_metal_cohesive_energy_eV": {"r²SCAN+rVV10": 4.88, "PBEsol": 5.66, "rev-vdW-DF2": 5.03}, "clean_slab_in_r²SCAN+rVV10": {"band_edges_from_the_vacuum_on_a_3x3_mesh_through_Gamma_eV": [-5.07, -3.9]}, "other_runs": "Those of the lone adatom, the clean slab and the other references are in this pair's record of two atoms, and each smaller cluster's in its own.", "notes_on_the_results": {"doubts": ["The lone adatom lies 1.8 Å below the slab's highest atom but H, and so in the surface or a hollow of it.", "In r²SCAN+rVV10 the lone adatom has sunk into the surface, while 6 of the 6 atoms of the cluster that the energies use lie over 1.5 Å higher. So its bindings against lone adatoms include the cost of bringing those up, and don't say how atoms bind when they meet on top of the surface.", "With 6 Fe a learned potential gave a lower structure that came too near its periodic image, such as an endless chain, so a larger cell may hold a lower and longer shape.", "With 2, 3, 4, 5 and 6 Fe a reacted structure lies lower in r²SCAN+rVV10, so the intact ones that the energies use are only metastable.", "The program questioned the state or energy of the heaped cluster in HSE06+D3(BJ) (dispersion_reference_change)."]}, "run_times": ["relaxations with a learned potential, and not DFT, 5 runs (54 atoms): 1 to 26 s each on one shared H100.", "search for a cluster's structures on the learned potential PET-MAD-S v1.6.0 (54 atoms): 513 s on 8 vCPUs (AMD EPYC).", "search for a cluster's structures on the learned potential PET-OMat-S v1.0.0 (54 atoms): 456 s on 8 vCPUs (AMD EPYC).", "r²SCAN+rVV10 points of a first look at a cluster, in our DFT code, 8 runs (54 atoms): 12 to 19 s each on one H100.", "r²SCAN+rVV10 points of a first look at a cluster (first steps chosen on PET-OMat-S v1.0.0, corrected to them), in our DFT code, 8 runs (54 atoms): 18 to 22 s each on one H100.", "r²SCAN+rVV10 points of a first look at a cluster (first steps chosen on PET-MAD-S v1.6.0, corrected to them), in our DFT code, 12 runs (54 atoms): 19 to 29 s each on one H100.", "r²SCAN+rVV10 points that relax a cluster, in our DFT code, 2 runs (54 atoms): 12 s each on one H100.", "r²SCAN+rVV10 points that relax a cluster (first steps chosen on PET-MAD-S v1.6.0, corrected to them), in our DFT code, 5 runs (54 atoms): 35 to 43 s each on one H100.", "r²SCAN+rVV10 points that relax a cluster (first steps chosen on PET-OMat-S v1.0.0, corrected to them), in our DFT code, 3 runs (54 atoms): 21 to 34 s each on one H100.", "r²SCAN+rVV10 points that relax a cluster, with the search for lower states, in our DFT code (54 atoms): 65 s on one H100.", "r²SCAN+rVV10 points that relax a cluster, with the search for lower states (first steps chosen on PET-OMat-S v1.0.0, corrected to them), in our DFT code, 2 runs (54 atoms): 57 to 73 s each on one H100.", "search for a cluster's structures at the lone adatom's depth, on the learned potential PET-MAD-S v1.6.0, 2 runs (54 atoms): 178 to 188 s each on 16 vCPUs (AMD EPYC, Intel Xeon).", "search for a cluster's structures at the lone adatom's depth, on the learned potential PET-OMat-S v1.0.0, 2 runs (54 atoms): 101 to 113 s each on 16 vCPUs (AMD EPYC).", "PBEsol points that relax a cluster, with the search for lower states, in our DFT code (54 atoms): 33 s on one H100.", "rev-vdW-DF2 points that relax a cluster, with the search for lower states, in our DFT code (54 atoms): 36 s on one H100.", "HSE06+D3(BJ) single point of a cluster on its slab, with the search for lower states, in our DFT code, 2 runs (54 atoms): 377 to 406 s each on one H100.", "r²SCAN+rVV10 single points of a cluster lifted off its slab, with the search for lower states, in our DFT code, 2 runs (6 atoms): 20 to 29 s each on one H100.", "PBEsol points that relax a cluster, with the search for lower states (first steps chosen on PET-OMat-S v1.0.0, corrected to them), in our DFT code (54 atoms): 41 s on one H100.", "rev-vdW-DF2 points that relax a cluster, with the search for lower states (first steps chosen on PET-OMat-S v1.0.0, corrected to them), in our DFT code (54 atoms): 52 s on one H100."]}